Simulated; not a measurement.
{"formula": "Sr3ZnRu2O9", "space_group": "P2_1/c", "property": "effective masses", "method": {"name": "r²SCAN without spin–orbit coupling or phonons, as the bare bands' conductivity masses, averaged over each edge's carriers at 300 K", "program": "The DFT code and BoltzTraP2 26.3.1"}, "notes": ["A carrier's mass is the harmonic mean over directions.", "The distance to the next band is the least at one k-point, among the states within 0.1 eV of the edge.", "The moments are held in their order, which a real crystal may have lost at 300 K. Another order, even of nearly the same energy, can halve or double a heavy mass.", "Coordinates of k are in the reciprocal axes of the conventional cell.", "The remaining notes are on the crystal's structure and ground state.", "r²SCAN can choose the wrong magnetic order, or give one to a crystal that really has none."], "caution": "Some of these results are doubtful; see the notes after them.", "values": {"electron_mass_mₑ": 5.9, "electron_masses_by_direction_mₑ": {"along b": 3.7, "at 3° from c": 6.0, "at 3° from the normal to the bc plane": 14}, "electron_density_of_states_mass_mₑ": 8.7, "effective_density_of_conduction_states_at_300_K_per_cm3": 6.5e+20, "conduction_bottom_at": "Γ", "distance_to_the_next_conduction_band_of_its_spin_eV": 0.0, "hole_mass_mₑ": 5.0, "hole_masses_by_direction_mₑ": {"along b": 3.4, "along c": 4.2, "along a": 14}, "hole_density_of_states_mass_mₑ": 8.0, "effective_density_of_valence_states_at_300_K_per_cm3": 5.7e+20, "valence_top_at": "zone-boundary point k = (0, 0.5, 0.5)", "distance_to_the_next_valence_band_of_its_spin_eV": 0.0}, "structure": {"cell": {"a": 13.69, "b": 5.555, "c": 9.647, "beta": 90.31}, "sites": [["Sr", "4e", 0.0817, 0.0141, 0.6658], ["Sr", "4e", 0.2494, 0.5136, 0.5005], ["Sr", "4e", 0.4201, 0.0167, 0.3327], ["Zn", "2a", 0, 0, 0], ["Zn", "2b", 0.5, 0, 0], ["Ru", "4e", 0.1653, 0.4996, 0.8334], ["Ru", "4e", 0.3347, 0.5011, 0.1669], ["O", "4e", 0.0712, 0.003, 0.1878], ["O", "4e", 0.0898, 0.7227, 0.937], ["O", "4e", 0.1026, 0.238, 0.9234], ["O", "4e", 0.2339, 0.7285, 0.2385], ["O", "4e", 0.2481, 0.2298, 0.2253], ["O", "4e", 0.2675, 0.5039, 0.982], ["O", "4e", 0.3966, 0.0037, 0.8436], ["O", "4e", 0.4136, 0.7355, 0.61], ["O", "4e", 0.4275, 0.2213, 0.5958]], "relaxed_in": "r²SCAN", "starting_structure": "a guess, made by putting other elements into another crystal's structure, and relaxing or resizing it with learned potentials"}, "ground_state": {"method": "r²SCAN", "program": "dft", "energy_above_hull_meV_per_atom": 0, "magnetic_order": "antiferromagnetic"}, "notes_on_the_results": {"notes": ["The valence band comes within 0.02 eV of its top at Γ too.", "Two bands of one spin meet at the valence top, to within 5 meV.", "The gap of these bands, 1.31 eV, is well under HSE06's, 2.60, so their edges may be other states than the real ones, or have other shapes.", "The remaining notes are on the crystal's structure and ground state.", "Without a U, the gap in r²SCAN of a compound with moments on an open d shell can be several times too narrow.", "The ground state leaves out spin–orbit coupling, which is strong on Ru, and can change or remove the moments, and with them the order and any gap."], "on_the_method": {"known_error": "We have no test on magnets or on bands as narrow as its electrons' and holes', whose masses depend strongly on the functional, and whose real carriers often hop as small polarons."}}, "run_times": {"this_property": ["r²SCAN single point with band energies, 10 runs (60 atoms, 60 k-points, spin-polarised): from 2.1 min (bands at 1 k-point) to 12 min (bands at 160 k-points) on 16 vCPUs, summing to 78 min.", "BoltzTraP2, band interpolation and Boltzmann transport (60 atoms, 48 bands, 511 irreducible k-points): 19 s on 4 vCPUs (Intel Xeon).", "Together these used 21 vCPU-hours."]}}